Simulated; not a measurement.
{"material": "C2/m AlNbO₄(001) on Fm-3m SrF₂(111)", "family": "junctions of semiconductors and insulators", "design": {"substrate": "SrF2", "film": "AlNbO4", "fit": 1}, "method": "One abrupt interface between two stoichiometric slabs in vacuum, at 0 K, with the film strained to the substrate. Indices are on the axes of each space group's standard setting. Each crystal was relaxed beforehand in r²SCAN+rVV10 in VASP. The learned potential PET-MAD ranked its faces and endings, and with D3 chose the arrangement, and but for magnetic metals and some other magnets set the film's thinning and inner displacements and each slab's far face, which DFT holds as they are. r²SCAN+rVV10 in our DFT code (PAW, 480 eV, dipole correction) relaxed up to 6 Å on each side of the interface, and the same atoms of each slab alone, for up to three pairs of endings. The values are those of the pair with the highest work of separation less the cost of its two cuts, which is the potential's less what the bare slabs gain in DFT. Band edges are those of the unstrained bulk crystals in HSE06, plus any spin–orbit shift from r²SCAN in VASP, lined up by the atoms' potentials in each slab's middle, and followed to the interface along any field there.", "check_against_measurements": {"summary": "The valence offsets were compared with published measurements on 103 pairs, whatever face was measured, and the conduction offsets on 40, many of them derived from measured gaps. They were 0.91 and 0.93 eV off (root mean square). Half of the valence offsets were within 0.38 eV, but 19 missed by over 1 eV, and the worst by 3.9 eV. Sorted afterwards, those with a face that is said to be made neutral by a partly filled plane, or with a warning of a field, did no better than predicting no change, and those with a gap of over 6 eV were about 1.2 eV off. The work and the dipole are unchecked. About a fifth of the library was added after this comparison: most of its magnets, ordered alloys and semimetals, every crystal of over 24 atoms, and those with Pr, Nd or a noble gas.", "properties": {"valence offset": {"bar": "missed, with a mean error in a change of 0.92 eV, against a bar of 0.35 and 1.76 for predicting no change", "least_change_taken_as_resolved": "0.95 eV"}, "conduction offset": {"bar": "missed, with a mean error in a change of 0.70 eV, against a bar of 0.35 and 1.42 for predicting no change", "least_change_taken_as_resolved": "0.95 eV"}}}, "known_limit": "Our DFT code often warns that a k-mesh, which is shifted off Γ, lacks the crystal's symmetry. For 107 bulk crystals with that warning, the HSE06 gaps were within 0.1 eV of VASP's. Its effect on the slabs is untested.", "warnings": ["Nothing tests how far the two crystals would react in time, or whether this interface could be grown. Other faces, endings or oxygen contents can give very different values."], "substrate": {"formula": "SrF2", "space_group": "Fm-3m", "lattice_lengths_A": [5.774, 5.774, 5.774], "face": "(111)", "cells_in_the_ending": 1, "outer_planes_before_relaxing": "F, Sr at 0.8 Å, F at 1.7 Å", "on_the_relaxed_bare_face": "each element's outermost atom lies at a depth of 0.0 Å for F and 0.8 Å for Sr", "hse06_gap_eV": 9.07, "r2scan_rvv10_gap_without_spin_orbit_coupling_eV": 7.5, "spin_orbit_coupling_included": true, "bare_ionisation_energy_eV": 9.4, "bare_electron_affinity_eV": 0.33}, "film": {"formula": "AlNbO4", "space_group": "C2/m", "lattice_lengths_A": [12.107, 3.755, 6.469], "face": "(001)", "cells_in_the_ending": 1, "outer_planes_before_relaxing": "AlO₂, NbO at 0.5 Å, O at 2.1 Å, O at 2.4 Å", "on_the_relaxed_bare_face": "each element's outermost atom lies at a depth of 0.0 Å for O, 0.4 Å for Al and 0.7 Å for Nb", "note": "The lattice lengths are the unstrained crystal's, and the bare levels the strained film's.", "hse06_gap_eV": 5.12, "r2scan_rvv10_gap_without_spin_orbit_coupling_eV": 4.04, "spin_orbit_coupling_included": true, "bare_ionisation_energy_eV": 8.46, "bare_electron_affinity_eV": 3.34}, "fit": "4 cells of AlNbO₄(001) on 6 of SrF₂(111), with [130] along [10-1], in 86.6 Å² and 252 atoms; the film is strained by −1.1% and −3.6% in the plane and +1.8% along its normal", "values": {"valence_offset_eV": 1.82, "conduction_offset_eV": -2.13, "work_of_separation_J_per_m2": 0.59, "shortest_distance_across_A": 1.88, "interface_dipole_eV": 0.88, "alignment": "straddling (type I), with the lower conduction edge in AlNbO₄ and the higher valence edge in AlNbO₄"}, "standard_errors": {}, "definitions": {"valence_offset_eV": "The film's valence edge less the substrate's.", "conduction_offset_eV": "The film's conduction edge less the substrate's.", "work_of_separation_J_per_m2": "The energy to part the interface into two relaxed slabs, with the film still strained.", "shortest_distance_across_A": "The shortest distance between an atom of the substrate and one of the film.", "interface_dipole_eV": "How far joining raises the film's levels against the substrate's, from where a common vacuum level puts them."}, "search": ["the learned potential PET-MAD, with D3's dispersion, relaxed 32 placings, and has a work of separation of 0.55 J/m² for this one", "SrF₂ ends, before relaxing and in one cell of its face, in F, Sr at 0.8 Å, F at 1.7 Å", "AlNbO₄ ends, before relaxing and in one cell of its face, in AlO₂, NbO at 0.5 Å, O at 2.1 Å, O at 2.4 Å"], "other_endings": [], "bonding": "shortest distance across 1.88 Å (Al–F, the film's atom first); contacts within 1.17 times their covalent radii and 0.7 Å of both atoms' shortest: Al–F 3.5 per nm² at 1.88–1.92 Å, O–Sr 4.6 per nm² at 2.81–3.02 Å, Nb–Sr 2.3 per nm² at 3.70–3.81 Å", "structure": {"cell_A": [[-8.165, 0.0, 0.0], [2.041, -10.607, 0.0], [0.0, 0.0, 51.2]], "symbols": "F Sr F F Sr F F Sr F F Sr F F Sr F F Sr F F Sr F F Sr F F Sr F F Sr F F Sr F F Sr F F Sr F F Sr F F Sr F F Sr F F Sr F F Sr F F Sr F F Sr F F Sr F F Sr F F Sr F F Sr F F Sr F F Sr F F Sr F F Sr F F Sr F F Sr F F Sr F F Sr F F Sr F F Sr F F Sr F F Sr F O O Al O Nb O O Nb O Al O O O O Al O Nb O O Nb O Al O O O O Al O Nb O O Nb O Al O O O O Al O Nb O O Nb O Al O O O O Al O Nb O O Nb O Al O O O O Al O Nb O O Nb O Al O O O O Al O Nb O O Nb O Al O O O O Al O Nb O O Nb O Al O O O O Al O Nb O O Nb O Al O O O O Al O Nb O O Nb O Al O O O O Al O Nb O O Nb O Al O O O O Al O Nb O O Nb O Al O O", "substrate_atoms": 108, "positions_from_the_learned_potential_A": [[-4.08, -7.07, 6.87], [-2.04, -5.89, 7.68], [-4.08, -4.71, 8.52], [-2.04, -5.89, 10.16], [-4.08, -4.71, 11.0], [-4.08, -7.07, 11.84], [-4.08, -4.71, 13.5], [-4.08, -7.07, 14.34], [-2.04, -5.89, 15.17], [-4.08, -7.07, 16.84], [-2.04, -5.89, 17.67], [-4.08, -4.71, 18.5], [-2.04, -5.89, 20.17], [-4.1, -4.72, 21.04], [-4.07, -7.0, 21.89], [-4.21, -4.68, 23.74], [-4.08, -7.09, 24.58], [-2.02, -5.87, 25.11], [-6.12, -3.53, 6.87], [-4.08, -2.36, 7.68], [-6.12, -1.18, 8.52], [-4.08, -2.36, 10.16], [-6.13, -1.18, 11.0], [-6.12, -3.54, 11.84], [-6.12, -1.18, 13.5], [-6.12, -3.54, 14.34], [-4.08, -2.36, 15.17], [-6.12, -3.54, 16.84], [-4.08, -2.36, 17.67], [-6.12, -1.18, 18.5], [-4.08, -2.36, 20.17], [-6.1, -1.2, 21.02], [-6.12, -3.55, 21.92], [-5.97, -1.23, 23.56], [-6.23, -3.53, 24.45], [-3.66, -1.98, 25.41], [0.0, -7.07, 6.87], [-6.12, -5.89, 7.68], [0.0, -4.71, 8.52], [-6.12, -5.89, 10.16], [-0.0, -4.71, 11.0], [0.0, -7.07, 11.84], [0.0, -4.71, 13.5], [0.0, -7.07, 14.34], [-6.12, -5.89, 15.17], [0.0, -7.07, 16.84], [-6.12, -5.89, 17.67], [0.0, -4.71, 18.5], [-6.12, -5.89, 20.17], [0.0, -4.71, 21.0], [-0.01, -7.09, 21.8], [0.09, -4.8, 23.51], [-0.12, -7.13, 24.21], [-6.37, -6.51, 25.43], [-2.04, -3.53, 6.87], [0.0, -2.36, 7.68], [-2.04, -1.18, 8.52], [0.0, -2.36, 10.16], [-2.04, -1.18, 11.0], [-2.04, -3.54, 11.84], [-2.04, -1.18, 13.5], [-2.04, -3.54, 14.34], [-0.0, -2.36, 15.17], [-2.04, -3.54, 16.84], [0.0, -2.36, 17.67], [-2.04, -1.18, 18.5], [0.0, -2.36, 20.17], [-2.05, -1.17, 20.98], [-2.06, -3.59, 21.86], [-2.11, -1.19, 23.36], [-2.04, -3.52, 24.33], [-0.05, -2.32, 24.65], [-2.04, -10.61, 6.87], [0.0, -9.43, 7.68], [-2.04, -8.25, 8.52], [0.0, -9.43, 10.16], [-2.04, -8.25, 11.0], [-4.08, 0.0, 11.84], [-2.04, -8.25, 13.5], [-4.08, 0.0, 14.34], [-0.0, -9.43, 15.17], [-4.08, 0.0, 16.84], [0.0, -9.43, 17.67], [-2.04, -8.25, 18.5], [0.0, -9.43, 20.17], [-2.08, -8.24, 20.99], [-2.06, -10.57, 21.81], [-2.19, -8.23, 23.48], [-1.97, -10.52, 24.29], [0.07, -9.41, 24.74], [-6.12, -10.61, 6.87], [-4.08, -9.43, 7.68], [-6.12, -8.25, 8.52], [-4.08, -9.43, 10.16], [-6.13, -8.25, 11.0], [0.0, 0.0, 11.84], [-6.12, -8.25, 13.5], [0.0, 0.0, 14.34], [-4.08, -9.43, 15.17], [0.0, 0.0, 16.84], [-4.08, -9.43, 17.67], [-6.12, -8.25, 18.5], [-4.08, -9.43, 20.17], [-6.1, -8.25, 21.01], [-8.13, -0.02, 21.81], [-5.97, -8.26, 23.44], [-8.16, -0.01, 24.24], [-4.06, -9.55, 25.32], [-4.99, -3.13, 44.33], [-2.12, -3.01, 44.13], [-3.69, -1.96, 43.89], [-2.29, -0.62, 44.03], [-6.25, -4.24, 43.59], [-3.76, -2.04, 42.09], [-6.13, -4.13, 41.8], [-3.64, -1.92, 40.31], [-1.99, -2.89, 40.06], [-6.23, -4.23, 39.94], [-2.13, -0.48, 39.71], [-4.94, -3.03, 39.64], [-3.52, -1.79, 37.98], [-6.32, -4.32, 37.91], [-2.22, -0.58, 37.7], [-3.91, -4.56, 37.54], [-4.82, -2.88, 37.28], [-2.34, -0.71, 35.86], [-4.7, -2.78, 35.49], [-2.22, -0.61, 34.07], [-6.19, -4.23, 33.81], [-4.81, -2.92, 33.65], [-3.78, -4.48, 33.43], [-3.52, -1.71, 33.37], [-2.1, -0.47, 31.65], [-4.9, -3.0, 31.66], [-3.88, -4.56, 31.48], [-2.49, -3.26, 31.31], [-3.39, -1.59, 30.94], [-4.09, -4.6, 29.67], [-3.27, -1.57, 29.14], [-3.79, -4.54, 27.92], [-4.78, -2.94, 27.39], [-3.36, -1.63, 27.24], [-2.27, -3.27, 27.12], [-4.87, -5.75, 27.1], [-7.54, -0.48, 44.33], [-4.68, -0.36, 44.13], [-4.2, -9.92, 43.89], [-2.8, -8.58, 44.03], [-0.64, -1.59, 43.59], [-4.27, -10.0, 42.09], [-0.52, -1.48, 41.8], [-4.15, -9.88, 40.31], [-4.54, -0.23, 40.06], [-0.62, -1.58, 39.94], [-2.64, -8.43, 39.71], [-7.49, -0.38, 39.64], [-4.03, -9.75, 37.98], [-0.71, -1.67, 37.91], [-2.73, -8.54, 37.7], [-6.46, -1.91, 37.54], [-7.37, -0.23, 37.28], [-2.85, -8.67, 35.86], [-7.25, -0.13, 35.49], [-2.73, -8.57, 34.07], [-0.57, -1.58, 33.81], [-7.37, -0.27, 33.65], [-6.33, -1.82, 33.43], [-4.03, -9.67, 33.37], [-2.64, -8.42, 31.68], [-7.45, -0.36, 31.63], [-6.4, -1.9, 31.45], [-5.02, -0.59, 31.24], [-3.9, -9.53, 30.93], [-6.53, -1.98, 29.6], [-3.82, -9.45, 29.14], [-6.38, -1.87, 27.83], [-7.41, -0.29, 27.24], [-3.91, -9.49, 27.23], [-4.94, -0.51, 27.18], [-7.5, -3.13, 27.05], [0.11, -8.43, 44.33], [-5.19, -8.32, 44.13], [-6.75, -7.27, 43.89], [-5.35, -5.93, 44.03], [-1.15, -9.54, 43.59], [1.34, -7.35, 42.09], [-1.03, -9.43, 41.8], [-6.7, -7.22, 40.31], [-5.05, -8.19, 40.06], [-1.13, -9.54, 39.94], [-5.19, -5.78, 39.71], [0.16, -8.34, 39.64], [-6.58, -7.09, 37.98], [-1.22, -9.63, 37.91], [-5.28, -5.88, 37.7], [1.19, -9.87, 37.54], [0.28, -8.18, 37.28], [-5.4, -6.02, 35.86], [0.4, -8.09, 35.49], [-5.28, -5.92, 34.07], [-1.08, -9.54, 33.81], [0.29, -8.22, 33.65], [1.33, -9.78, 33.43], [-6.58, -7.01, 33.37], [-5.18, -5.78, 31.71], [0.21, -8.32, 31.66], [1.24, -9.87, 31.42], [-5.55, -8.56, 31.23], [-6.45, -6.88, 30.96], [1.11, -9.96, 29.55], [-6.34, -6.75, 29.17], [1.22, -9.84, 27.77], [0.31, -8.17, 27.25], [-6.39, -6.8, 27.28], [-5.48, -8.45, 27.2], [-2.05, -0.39, 27.02], [-2.44, -5.78, 44.33], [0.43, -5.66, 44.13], [-1.14, -4.62, 43.89], [0.27, -3.27, 44.03], [-3.7, -6.89, 43.59], [-1.21, -4.7, 42.09], [-3.58, -6.78, 41.8], [-1.09, -4.57, 40.31], [0.56, -5.54, 40.06], [-3.68, -6.88, 39.94], [0.42, -3.13, 39.71], [-2.39, -5.68, 39.64], [-0.96, -4.44, 37.98], [-3.77, -6.97, 37.91], [0.33, -3.23, 37.7], [-1.36, -7.22, 37.54], [-2.27, -5.53, 37.28], [0.22, -3.36, 35.86], [-2.15, -5.44, 35.49], [0.33, -3.27, 34.07], [-3.64, -6.88, 33.81], [-2.26, -5.57, 33.65], [-1.22, -7.13, 33.43], [-0.97, -4.36, 33.37], [0.48, -3.11, 31.77], [-2.35, -5.68, 31.63], [-1.31, -7.24, 31.43], [0.04, -5.92, 31.22], [-0.83, -4.21, 31.09], [-1.34, -7.56, 29.6], [-0.6, -3.89, 29.34], [-1.3, -7.24, 27.84], [-2.13, -5.52, 27.92], [-0.71, -4.2, 27.61], [0.15, -5.78, 27.27], [-2.6, -8.22, 26.96]], "relaxed_positions_A": [[-4.08, -7.07, 6.87], [-2.04, -5.89, 7.68], [-4.08, -4.71, 8.52], [-2.04, -5.89, 10.16], [-4.08, -4.71, 11.0], [-4.08, -7.07, 11.84], [-4.08, -4.71, 13.5], [-4.08, -7.07, 14.34], [-2.04, -5.89, 15.17], [-4.08, -7.07, 16.84], [-2.04, -5.89, 17.67], [-4.08, -4.71, 18.5], [-2.04, -5.89, 20.17], [-4.1, -4.72, 21.04], [-4.07, -7.0, 21.89], [-4.21, -4.69, 23.72], [-4.08, -7.09, 24.57], [-2.02, -5.86, 25.11], [-6.12, -3.53, 6.87], [-4.08, -2.36, 7.68], [-6.12, -1.18, 8.52], [-4.08, -2.36, 10.16], [-6.13, -1.18, 11.0], [-6.12, -3.54, 11.84], [-6.12, -1.18, 13.5], [-6.12, -3.54, 14.34], [-4.08, -2.36, 15.17], [-6.12, -3.54, 16.84], [-4.08, -2.36, 17.67], [-6.12, -1.18, 18.5], [-4.08, -2.36, 20.17], [-6.1, -1.2, 21.02], [-6.12, -3.54, 21.92], [-5.96, -1.23, 23.56], [-6.22, -3.53, 24.45], [-3.67, -2.0, 25.4], [0.0, -7.07, 6.87], [-6.12, -5.89, 7.68], [0.0, -4.71, 8.52], [-6.12, -5.89, 10.16], [-0.0, -4.71, 11.0], [0.0, -7.07, 11.84], [0.0, -4.71, 13.5], [0.0, -7.07, 14.34], [-6.12, -5.89, 15.17], [0.0, -7.07, 16.84], [-6.12, -5.89, 17.67], [0.0, -4.71, 18.5], [-6.12, -5.89, 20.17], [0.01, -4.71, 21.01], [-0.02, -7.09, 21.79], [0.09, -4.8, 23.52], [-0.12, -7.13, 24.21], [-6.37, -6.53, 25.42], [-2.04, -3.53, 6.87], [0.0, -2.36, 7.68], [-2.04, -1.18, 8.52], [0.0, -2.36, 10.16], [-2.04, -1.18, 11.0], [-2.04, -3.54, 11.84], [-2.04, -1.18, 13.5], [-2.04, -3.54, 14.34], [0.0, -2.36, 15.17], [-2.04, -3.54, 16.84], [0.0, -2.36, 17.67], [-2.04, -1.18, 18.5], [0.0, -2.36, 20.17], [-2.05, -1.17, 20.98], [-2.06, -3.59, 21.86], [-2.11, -1.18, 23.37], [-2.04, -3.51, 24.32], [-0.04, -2.31, 24.62], [-2.04, -10.61, 6.87], [0.0, -9.43, 7.68], [-2.04, -8.25, 8.52], [0.0, -9.43, 10.16], [-2.04, -8.25, 11.0], [-4.08, 0.0, 11.84], [-2.04, -8.25, 13.5], [-4.08, 0.0, 14.34], [0.0, -9.43, 15.17], [-4.08, 0.0, 16.84], [0.0, -9.43, 17.67], [-2.04, -8.25, 18.5], [0.0, -9.43, 20.17], [-2.08, -8.24, 20.99], [-2.06, -10.57, 21.81], [-2.19, -8.23, 23.48], [-1.97, -10.51, 24.3], [0.08, -9.4, 24.74], [-6.12, -10.61, 6.87], [-4.08, -9.43, 7.68], [-6.12, -8.25, 8.52], [-4.08, -9.43, 10.16], [-6.13, -8.25, 11.0], [0.0, 0.0, 11.84], [-6.12, -8.25, 13.5], [0.0, 0.0, 14.34], [-4.08, -9.43, 15.17], [0.0, 0.0, 16.84], [-4.08, -9.43, 17.67], [-6.12, -8.25, 18.5], [-4.08, -9.43, 20.17], [-6.1, -8.24, 21.01], [-8.13, -0.02, 21.81], [-5.97, -8.26, 23.43], [-8.16, -0.01, 24.23], [-4.06, -9.56, 25.31], [-4.99, -3.13, 44.32], [-2.12, -3.01, 44.12], [-3.69, -1.96, 43.88], [-2.28, -0.62, 44.02], [-6.25, -4.24, 43.58], [-3.76, -2.04, 42.08], [-6.13, -4.13, 41.79], [-3.64, -1.92, 40.3], [-1.99, -2.88, 40.05], [-6.23, -4.23, 39.93], [-2.13, -0.47, 39.7], [-4.94, -3.03, 39.63], [-3.51, -1.79, 37.97], [-6.32, -4.32, 37.9], [-2.22, -0.58, 37.69], [-3.91, -4.56, 37.52], [-4.82, -2.88, 37.27], [-2.33, -0.71, 35.85], [-4.7, -2.78, 35.48], [-2.22, -0.61, 34.06], [-6.19, -4.23, 33.8], [-4.81, -2.92, 33.64], [-3.77, -4.47, 33.42], [-3.52, -1.71, 33.36], [-2.1, -0.47, 31.64], [-4.9, -3.0, 31.64], [-3.88, -4.56, 31.46], [-2.49, -3.26, 31.3], [-3.39, -1.59, 30.94], [-4.1, -4.6, 29.66], [-3.27, -1.57, 29.14], [-3.79, -4.54, 27.91], [-4.78, -2.94, 27.39], [-3.36, -1.63, 27.23], [-2.27, -3.27, 27.11], [-4.87, -5.75, 27.08], [-7.54, -0.48, 44.32], [-4.68, -0.36, 44.12], [-4.2, -9.92, 43.88], [-2.79, -8.57, 44.02], [-0.64, -1.59, 43.58], [-4.27, -10.0, 42.08], [-0.51, -1.47, 41.79], [-4.15, -9.87, 40.3], [-4.54, -0.23, 40.05], [-0.62, -1.58, 39.93], [-2.64, -8.43, 39.7], [-7.49, -0.38, 39.63], [-4.02, -9.74, 37.97], [-0.71, -1.67, 37.9], [-2.73, -8.53, 37.69], [-6.46, -1.91, 37.52], [-7.37, -0.23, 37.27], [-2.84, -8.67, 35.85], [-7.25, -0.13, 35.48], [-2.73, -8.57, 34.06], [-0.57, -1.58, 33.8], [-7.36, -0.26, 33.64], [-6.33, -1.82, 33.42], [-4.03, -9.66, 33.36], [-2.64, -8.42, 31.67], [-7.45, -0.35, 31.61], [-6.4, -1.9, 31.44], [-5.02, -0.6, 31.23], [-3.9, -9.53, 30.93], [-6.53, -1.98, 29.59], [-3.82, -9.45, 29.13], [-6.38, -1.87, 27.82], [-7.41, -0.29, 27.24], [-3.91, -9.5, 27.22], [-4.94, -0.51, 27.17], [-7.5, -3.13, 27.03], [0.12, -8.43, 44.32], [-5.19, -8.31, 44.12], [-6.75, -7.26, 43.88], [-5.35, -5.92, 44.02], [-1.15, -9.54, 43.58], [1.34, -7.34, 42.08], [-1.03, -9.43, 41.79], [-6.7, -7.22, 40.3], [-5.05, -8.19, 40.05], [-1.13, -9.53, 39.93], [-5.19, -5.78, 39.7], [0.16, -8.33, 39.63], [-6.58, -7.09, 37.97], [-1.22, -9.62, 37.9], [-5.28, -5.88, 37.69], [1.19, -9.86, 37.52], [0.29, -8.18, 37.27], [-5.4, -6.01, 35.85], [0.41, -8.09, 35.48], [-5.28, -5.91, 34.06], [-1.08, -9.53, 33.8], [0.29, -8.22, 33.64], [1.33, -9.78, 33.42], [-6.58, -7.01, 33.36], [-5.18, -5.77, 31.7], [0.22, -8.32, 31.64], [1.24, -9.87, 31.4], [-5.55, -8.56, 31.22], [-6.45, -6.88, 30.95], [1.12, -9.95, 29.53], [-6.34, -6.75, 29.16], [1.21, -9.84, 27.75], [0.31, -8.17, 27.24], [-6.4, -6.81, 27.27], [-5.47, -8.46, 27.18], [-2.05, -0.4, 26.99], [-2.44, -5.78, 44.32], [0.43, -5.66, 44.12], [-1.14, -4.61, 43.88], [0.27, -3.27, 44.02], [-3.7, -6.89, 43.58], [-1.21, -4.69, 42.08], [-3.58, -6.78, 41.79], [-1.09, -4.57, 40.3], [0.56, -5.53, 40.05], [-3.68, -6.88, 39.93], [0.42, -3.13, 39.7], [-2.39, -5.68, 39.63], [-0.96, -4.44, 37.97], [-3.77, -6.97, 37.9], [0.33, -3.23, 37.69], [-1.36, -7.21, 37.52], [-2.27, -5.53, 37.27], [0.22, -3.36, 35.85], [-2.15, -5.43, 35.48], [0.33, -3.26, 34.06], [-3.63, -6.88, 33.8], [-2.26, -5.57, 33.64], [-1.22, -7.12, 33.42], [-0.97, -4.36, 33.36], [0.48, -3.11, 31.76], [-2.35, -5.67, 31.61], [-1.31, -7.24, 31.41], [0.04, -5.92, 31.19], [-0.83, -4.21, 31.08], [-1.34, -7.56, 29.59], [-0.61, -3.89, 29.33], [-1.3, -7.24, 27.83], [-2.14, -5.52, 27.93], [-0.72, -4.2, 27.59], [0.15, -5.78, 27.26], [-2.6, -8.23, 26.94]], "largest_force_eV_per_A": 0.029}, "notes_on_the_results": {"warnings": ["In the slab of AlNbO₄, the elements' potentials have shifted from the bulk's by amounts that differ by 0.25 eV, and their mean places its edges."]}, "run_times": ["structure search with the learned potential PET-MAD and D3 (252 atoms): 492 s on 16 vCPUs (AMD EPYC).", "r²SCAN+rVV10 potentials and edges of a bulk crystal in our DFT code, 2 runs (3 to 12 atoms): 6 to 8 s each on 16 vCPUs (AMD EPYC, Intel Xeon).", "HSE06 band edges of a bulk crystal in our DFT code, 2 runs (3 to 12 atoms): 9 to 10 s each on 16 vCPUs (AMD EPYC, Intel Xeon).", "r²SCAN+rVV10 relaxation of a slab in our DFT code, 3 runs (108 to 252 atoms): 70 to 273 s each on 16 vCPUs (Intel Xeon).", "r²SCAN+rVV10 single point of a slab in our DFT code, 3 runs (108 to 252 atoms): 73 to 534 s each on 16 vCPUs (Intel Xeon)."]}